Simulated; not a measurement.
{"film": "amorphous In–Ga–Zn oxide (In:Ga:Zn = 1:3:6)", "defect": "one added F", "series": "Added F atoms in amorphous In–Ga–Zn oxide (In:Ga:Zn = 1:3:6), from site to site", "method": "Plane-wave PAW DFT in our DFT code, at the one k-point (¼, ¼, ¼) and at the film's own fixed lattice. r²SCAN found the structures, with the middle of a smooth cutoff at 330 eV in the searches and then at 540 eV. HSE06, DD-PBE0 and HISS are single points at those structures, at 510 eV. DD-PBE0 has 1/ε∞ = 0.288 of exact exchange, by the film's calculated ε∞, and HISS is a double range-separated hybrid. An even number of electrons was relaxed without spin, and then tested for a lower magnetic state in r²SCAN, but not in the hybrids. \"HSE06, relaxed\" is no single point, but has each structure converged again in HSE06. At each charge DFT relaxed starting structures about the site. Where a first round of those gave a form of the wanted sort, with an even number of electrons, a learned potential proposed more. The lowest form of that sort was taken, which needn't be the lowest in the cell. Where hops were searched, it then settled, step by step, into any lower minimum that it reaches with its charge kept, either over less than 0.2 eV or, if that minimum is no hop away, by a way no higher than its lowest hop. The film wasn't annealed about it. Only the ion F⁻ was searched, between the film's atoms or in the place of an O that it pushes out. The first starts lay within about 3.5 Å of the chosen O, and were followed wherever they relaxed to. A hop moves the defect by over 1.5 Å, or changes which anions are bonded to each other. It keeps its charge all the way, and in r²SCAN has a barrier back of at least 0.15 eV. Ways on which the charge leaves for a band weren't aimed at, and don't count. A move of under 2.5 Å counts only if the ion both loses a metal and gains one. Changing places with an O was hardly searched. A hop may only cross the void that it's in, and leaving that can take several times as much, so the lowest doesn't show how mobile it is. A hop's barrier is r²SCAN's highest saddle over the start, with no zero-point energy or correction for images. Where it has several, those within 0.1 eV of that one were tested too, and some lower ones, as where its prefactor is large. Its rate adds the waiting time over any of them that lengthens the wait by a quarter or more in some method. An untested one may still be the slowest. A rate is along that one way, and counts no time in any minimum but the start. A hop's end may fall further. A single hop may be undone, so these aren't the activation energies of diffusion. Climbing-image nudged elastic bands (NEBs) ran towards the likeliest neighbouring minima. A saddle was sought at each hump, and any that converged was relaxed down both sides, until saddles, or NEBs with no hump, joined the two ends, or a few rounds had run. The lowest hops found are given, with each sort of end in turn. Rates are from harmonic transition-state theory with quantum modes and no thermal expansion, times Skodje and Truhlar's tunnelling factor for a parabolic barrier. A prefactor is one saddle's rate divided by exp(−barrier/kT), so it includes the zero-point energy, which the barrier leaves out. Every method's rate has r²SCAN's prefactor, in which any other mode within 15 cm⁻¹ of zero counts as 15. The modes are the whole cell's, at the lower cutoff. Structures and charges are r²SCAN's. A way that was still unjoined after a few rounds of NEBs was dropped, unless those put it under every joined hop, in which case more were run. In, Ga and Zn count as bonded to O, F or N within 2.65, 2.35 and 2.5 Å, and to Cl within 0.35 more. Two anions are bonded within 2.1 Å, or 2.3 with Cl. A metal's count of O leaves out an added O₂. Its bond to O is broken or made if it passes that length by 0.15 Å on both sides.", "film's_making": "The film is modelled by 8 cubic, periodic and stoichiometric cells of 154 atoms, with no surface and no hydrogen of their own. A learned potential cooled each from a melt, at 10 K/ps from 1,900 to 700 K, at no pressure. r²SCAN relaxed the cells to zero pressure, though a cube keeps a shear stress of about 1 GPa, and aged them: it put a vacancy (neutral, and +2) or a proton at each O, or a hydride beside each metal atom, relaxed, undid that and relaxed again, and kept any form that was over 0.04 eV lower with no O–O or metal–metal bond. A wider search can still find lower ones. A sputtered or ALD film isn't made so, and its structure may differ.", "known_errors": "At 14 sites of seven such defects in two compositions, r²SCAN's search was repeated with about twice the starts and paths. Two, of F and Cl in an O's place, found lower starts and hadn't ended. Of the others' 14 lowest barriers, eight stayed within 0.05 eV, and six fell, by 3 to 23%, so a lower hop is often missed. Converged again in cells four times as large, in r²SCAN at the lower cutoff, 13 barriers moved by 0.06 eV (root mean square; 4% of their mean), and one of them by about 20%. Another, which moves 26 atoms, didn't converge there. At the same structures, 94 r²SCAN barriers, none of them O₂'s, differed in VASP by 0.05 eV (root mean square; 4% of their mean), and the oxide ion's by 9%. Against the RPA at the same structures, 131 barriers of F, Cl, N₂ and the oxide ion differed by 8% in r²SCAN, 4% in HSE06, 5% in DD-PBE0 and 14% in HISS (root mean squares, over their mean of 1.3 eV). These defects' prefactors weren't tested, and nor was the harmonic approximation.", "lab_check": "We know of no measured barrier or rate that is surely this defect's, so these values are unchecked.", "cell": {"atoms": "In7 Ga21 Zn42 O84", "side_Å": 12.38, "film's_density_g/cm³": 5.44}, "site": "cell 2, site 146, an O that was chosen at random, apart from its cell's others", "charges": [{"charge": "−1", "start": {"it_is": "a fluoride ion", "its_anions": [{"atom": "F", "its_metals_(and_how_many_O_each_has)": "Ga at 1.91 Å (4 O), Ga at 2.02 Å (4 O)", "Bader_charge_e": -0.81}]}, "search": "21 relaxations at neighbouring places, 13 NEBs and 16 saddles, some of which may be the same", "hops": [{"hop": "F moves to another place", "its_move_Å": 2.79, "its_metals": {"kept": "none", "lost": "Ga2", "gained": "GaZn"}, "saddles_on_the_way": 1, "film's_change": {"furthest_move": "F by 2.79 Å", "move_over_0.5_Å": "1 F and 1 O", "bonds_made": "1 Zn–O"}, "saddle": {"its_unstable_mode_moves_most": "F", "its_anions": [{"atom": "F", "its_metals_(and_how_many_O_each_has)": "Ga at 2.06 Å (4 O), Ga at 2.09 Å (4 O)", "Bader_charge_e": -0.81}], "atoms_within_3.5_Å_of_the_moving_F_xyz": "F 0.00 0.00 0.00; Ga -1.36 1.47 0.49; Ga 0.12 -0.76 1.94; O -1.32 0.43 2.01; Ga 0.98 -0.92 -2.21; O -0.49 2.44 -0.78; O -0.13 -2.39 1.08; O 1.84 0.62 -1.82; O -0.68 -1.57 -2.34; O 1.93 -0.36 2.29; Zn 3.01 0.96 -0.38; Zn 0.88 2.27 -2.29; O 1.78 -2.47 -1.50", "imaginary_wavenumber_cm⁻¹": 70}, "end": {"it_is": "a fluoride ion", "its_anions": [{"atom": "F", "its_metals_(and_how_many_O_each_has)": "Ga at 1.95 Å (4 O), Zn at 2.12 Å (4 O)", "Bader_charge_e": -0.81}]}, "end_over_the_start_eV": {"r²SCAN": 0.57, "HSE06": 0.62, "DD-PBE0": 0.64, "HISS": 0.75, "HSE06, relaxed": 0.62}, "barrier_eV": {"r²SCAN": 0.8, "HSE06": 0.85, "DD-PBE0": 0.88, "HISS": 1.0, "HSE06, relaxed": 0.85}, "barrier's_range_across_methods": {"eV": 0.2, "percent_of_their_mean": 23}, "zero-point_change_eV": -0.04, "rates": {"100 °C": {"prefactor_THz": 7.8, "log10_of_the_rate_per_second": {"r²SCAN": 2.1, "HSE06": 1.4, "DD-PBE0": 1.0, "HISS": -0.7, "HSE06, relaxed": 1.4}, "range_in_decades": 2.8}, "250 °C": {"prefactor_THz": 6.5, "log10_of_the_rate_per_second": {"r²SCAN": 5.1, "HSE06": 4.6, "DD-PBE0": 4.3, "HISS": 3.1, "HSE06, relaxed": 4.6}, "range_in_decades": 2.0}, "400 °C": {"prefactor_THz": 6.0, "log10_of_the_rate_per_second": {"r²SCAN": 6.8, "HSE06": 6.4, "DD-PBE0": 6.2, "HISS": 5.3, "HSE06, relaxed": 6.4}, "range_in_decades": 1.5}}}, {"hop": "F moves to another place", "its_move_Å": 4.44, "its_metals": {"kept": "none", "lost": "Ga2", "gained": "InGa2"}, "saddles_on_the_way": 1, "film's_change": {"furthest_move": "F by 4.44 Å", "move_over_0.5_Å": "1 F, 1 Ga and 1 O", "bonds_broken": "1 Ga–O and 1 Zn–O"}, "saddle": {"its_unstable_mode_moves_most": "F", "its_anions": [{"atom": "F", "its_metals_(and_how_many_O_each_has)": "Ga at 1.93 Å (4 O), Ga at 2.19 Å (4 O)", "Bader_charge_e": -0.82}], "atoms_within_3.5_Å_of_the_moving_F_xyz": "F 0.00 0.00 0.00; Ga -0.56 0.47 -1.78; Ga 0.17 -0.04 2.18; O 1.68 0.78 1.64; O -1.66 0.12 1.84; O -1.47 -1.28 -1.58; O 1.37 0.29 -2.10; Zn 2.65 0.49 -0.52; O -2.10 1.41 -1.22; In -2.85 0.01 0.09; Ga -0.69 -2.79 -0.97; Ga 1.31 2.53 1.28; O -0.37 3.16 1.06; O 3.14 -1.19 0.31", "imaginary_wavenumber_cm⁻¹": 83}, "end": {"it_is": "a fluoride ion", "its_anions": [{"atom": "F", "its_metals_(and_how_many_O_each_has)": "Ga at 1.98 Å (4 O), Ga at 2.09 Å (4 O), In at 2.57 Å (5 O)", "Bader_charge_e": -0.81}]}, "end_over_the_start_eV": {"r²SCAN": 0.52, "HSE06": 0.56, "DD-PBE0": 0.55, "HISS": 0.5, "HSE06, relaxed": 0.56}, "barrier_eV": {"r²SCAN": 1.24, "HSE06": 1.26, "DD-PBE0": 1.27, "HISS": 1.29, "HSE06, relaxed": 1.27}, "barrier's_range_across_methods": {"eV": 0.05, "percent_of_their_mean": 4}, "zero-point_change_eV": 0.0, "rates": {"100 °C": {"prefactor_THz": 9.9, "log10_of_the_rate_per_second": {"r²SCAN": -3.8, "HSE06": -4.1, "DD-PBE0": -4.2, "HISS": -4.5, "HSE06, relaxed": -4.1}, "range_in_decades": 0.7}, "250 °C": {"prefactor_THz": 10.0, "log10_of_the_rate_per_second": {"r²SCAN": 1.0, "HSE06": 0.8, "DD-PBE0": 0.8, "HISS": 0.5, "HSE06, relaxed": 0.8}, "range_in_decades": 0.5}, "400 °C": {"prefactor_THz": 10.0, "log10_of_the_rate_per_second": {"r²SCAN": 3.7, "HSE06": 3.6, "DD-PBE0": 3.5, "HISS": 3.3, "HSE06, relaxed": 3.5}, "range_in_decades": 0.4}}}], "barriers_of_the_other_hops_that_were_found,_in_r²SCAN_at_the_lower_cutoff_eV": [1.77, 1.81, 1.83]}], "note_on_the_runs": "A run of rough relaxations has up to four, with the time of all and the steps of the longest.", "run_times": ["rough r²SCAN relaxations of a search, in our DFT code, 6 runs (155 atoms): 89 to 707 s each on 4 vCPUs (AMD EPYC, Intel Xeon).", "rough r²SCAN bands, with their saddles and descents, in our DFT code, 13 runs (155 atoms): 395 to 5,018 s each on 4 vCPUs (AMD EPYC, AMD EPYC 9755, Intel Xeon).", "r²SCAN saddle search and single point, in our DFT code, 2 runs (155 atoms): 211 to 275 s each on 8 vCPUs (AMD EPYC 9755).", "single points in HSE06, DD-PBE0, HISS, with the search for lower states, in our DFT code, 4 runs (155 atoms): 37 to 48 s each on one H100.", "HSE06 saddle search and single point, in our DFT code, 2 runs (155 atoms): 26 to 34 s each on one H100.", "r²SCAN relaxation and single point, in our DFT code, 2 runs (155 atoms): 177 to 249 s each on 8 vCPUs (AMD EPYC 9755).", "HSE06 relaxation and single point, in our DFT code, 2 runs (155 atoms): 21 to 22 s each on one H100.", "the whole cell's rough r²SCAN force constants, by finite differences, in our DFT code, 3 runs (155 atoms): 162 to 166 s each on one H100."]}